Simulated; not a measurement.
{"reaction": "SnCl2 + SiCl2 → Sn(SiCl3)Cl", "what": "Insertion in the gas: SiCl2 inserts into the Sn–Cl bond.", "about": "One reaction of two uncharged molecules in the gas. The first is a precursor for atomic layer or chemical vapour deposition, a fragment of one or the product of its earlier exchanges, and the other a co-reactant, etchant, by-product or radical that it may meet. Such reactions run where doses overlap, and are only analogues of those on a surface. The reaction was listed by rule, so the same pair may react faster in another way, and its molecules may never have been made. Each is taken as a monomer, though some, such as BH3 and many of Al's, dimerise. Formulas show which atoms are joined, and no multiple bonds.", "method": {"program": "PySCF 2.15.1, in Gaussian basis sets with density fitting. Elements beyond Kr have scalar-relativistic core potentials, and lighter ones no relativity.", "search": "The learned potential OrbMol-v2 searched each molecule's shapes, conformers and spins. It sought the path from random guesses with the bonds half made, and by drawing the free molecules together, and followed each saddle down on both sides. Isomers of one complex are taken to interconvert freely.", "structures": "The lowest few forms of each molecule and the lowest path's saddles were relaxed in ωB97X-D3(BJ), in def2-TZVP with def2-SVP on C and H. So were that path's intermediates, and the reactants' complex and the deepest one where the potential binds them by over 34 kJ/mol, in one whole spin. That functional also gave the harmonic vibrations (by finite differences), the dipoles, the Mayer bond orders and the Hirshfeld charges, whose free atoms are spherical, spin-restricted Hartree–Fock ones.", "energies": "Single points on those structures in def2-TZVPD, with no counterpoise correction. ωB97M-V is the main method, and each molecule has the spin that is lowest in it. Open shells are unrestricted, and so is a singlet saddle, pair's complex or molecule with a partly filled d shell, where ωB97X-D3(BJ) finds that lower. Those states were tested for stability only in that functional, from which the others start. The d⁰ molecules of Cr, Ru and Os were tested too, unless a doubt says otherwise, but are taken as open shells only where all four functionals prefer that by 8 kJ/mol or more, since exact exchange favours it. Other singlet molecules are restricted and untested. r²SCAN has no exact exchange, and usually puts barriers too low. Spin–orbit coupling is left out, but for the levels of free O, OH and halogen atoms, which are from separate first-order PBE0 runs in our DFT code.", "CCSD(T)": "On restricted Hartree–Fock orbitals with a frozen core, in def2-TZVPP, plus MP2's change on going to def2-QZVPP. It isn't extrapolated to a complete basis. Transition metals' outer s and p shells, and the d shells of Ga to Br and In to I, are correlated in these valence bases with no counterpoise correction, which overbinds their saddles and complexes (by up to 26 kJ/mol, or 39%, in a few tests in MP2).", "thermal_terms": "Ideal gases at 1 bar, of rigid rotors with unscaled harmonic vibrations, each in one conformer. The entropy of modes under about 100 cm⁻¹ is damped by Grimme's formula. All the methods share these terms.", "rates": "Transition-state theory from the free reactants over each saddle, with Eckart's tunnelling. That is in series with their meeting, as hard spheres 5 Å across, and with the products' parting, by detailed balance with such a meeting (or for a single product, with its falling apart at kT/h). They're forward rates, in the limit of high pressure, with any complex in a steady state. An error of 10 kJ/mol changes one eightfold at 300 °C. The shared entropies' error can be tenfold too, and isn't in the spread."}, "known_errors": ["Against measurements on small molecules, ωB97M-V missed three of our five marks. Its reaction enthalpies are off by 7 kJ/mol on average (8%) in 27 cases with no transition metal, which passed, and by 20 (24%) in 14 with one, which missed. Its 16 rates of abstraction are off threefold on average, which passed. Its 12 other rates are off twentyfold, and their changes between like cases by 106%, which missed. The worst are its only two of transition metals: Ti(NMe2)4 with NH3 is ten million times too slow, for no known reason, and Fe(CO)4 with H2, which changes spin, 20,000 times too fast. Its 20 activation energies are off by 7 kJ/mol (42%), which missed. In that order CCSD(T), which lacks that Ti case, is off by 6%, 16%, elevenfold, eightfold and 21%. Four more cases have no calculated rate. Nearly all the rates are of silanes and germanes, and none is of Mo, W, Ru, Rh or Ir, nor of an exchange between centres, a silylation, an addition to an oxo or a transfer of O.", "In 47 random cases with a rate, most of them small, a separate search from other random starts gave one over ten times higher in 1 (2%), by 300,000 times, and over ten times lower in 2.", "DFT refines only the potential's lowest saddle for a stage, unless that fails. "], "molecules": {"SnCl2": {"spin": "singlet", "reacting_bonds": ["Sn–Cl 2.35 Å, order 1.01"], "charges_e": ["Sn +0.49"], "dipole_D": 3.31, "symmetry_number": 2}, "SiCl2": {"spin": "singlet", "dipole_D": 0.89, "symmetry_number": 2}, "Sn(SiCl3)Cl": {"spin": "singlet", "reacting_bonds": ["Sn–Si 2.61 Å, order 0.89", "Si–Cl 2.05 Å, order 1.17"], "charges_e": ["Sn +0.38", "Si +0.19"], "dipole_D": 3.1, "symmetry_number": 1}}, "the_parted_bond_in_the_product": "Sn–Cl 3.87 Å, order 0.04", "reaction_enthalpy_at_298_K_kJ_mol": {"ωB97M-V": -97.5, "PW6B95-D3(BJ)": -104.7, "PBE0-D3(BJ)": -120.8, "r²SCAN-D4": -116.1, "CCSD(T)": -105.4, "range": "23.3 kJ/mol, 21% of their mean size", "signs": "agree"}, "of_which_zero_point_kJ_mol": 5.9, "reaction_entropy_at_298_K_J_mol_K": -158.8, "ωB97M-V_reaction_free_energy_at_1_bar_kJ_mol": {"100 °C": -37.2, "200 °C": -19.9, "300 °C": -2.6, "400 °C": 14.6}, "paths": [{"whole_spin": "singlet", "tries": 64, "path": "The lowest found. A lower one may exist.", "stages": [{"no_barrier": "On the potential the free reactants can fall together into the product with no barrier. ωB97X-D3(BJ) single points at 24 places on that approach, from +0 to -140 kJ/mol over those molecules in their lowest spins, show none over 4 kJ/mol, though one between two of them wouldn't show, and that functional and basis tend to bind more than ωB97M-V does."}], "lowest_complexes_found": [{"what": "the reactants' complex", "enthalpy_over_the_free_reactants_at_298_K_kJ_mol": {"ωB97M-V": -70.5, "PW6B95-D3(BJ)": -76.8, "PBE0-D3(BJ)": -78.4, "r²SCAN-D4": -73.6, "range": "7.9 kJ/mol, 11% of their mean size", "signs": "agree"}, "entropy_at_298_K_J_mol_K": -168.6, "parting": ["Sn–Cl 2.61 Å, order 0.49"], "forming": ["Sn–Si 3.42 Å, order 0.02", "Si–Cl 2.30 Å, order 0.72"], "other_bonds_between_the_two": ["Sn–Cl 2.61 Å, order 0.49"], "charge_on_the_first_reactants_atoms_e": 0.07}]}], "rates": {"no_saddle": "The methods enter only by the reaction's free energy, so their agreement says nothing of the rate's error.", "°C": [100, 200, 300, 400], "log10_rate_constant_cm3_per_molecule_and_s": {"hard spheres": [-9.6, -9.5, -9.5, -9.4]}, "ωB97M-V_log10_chance_per_collision": [0.0, 0.0, 0.0, 0.0], "ωB97M-V_limited_at_300_°C_by": "the reactants' meeting, so this is only a ceiling, and the need to line up can make the real rate far lower"}, "doubts": ["A single product has to lose its energy in collisions, so at a reactor's low pressure the rate can be far lower, or the product may fall apart in another way."], "run_times": ["search over shapes, conformers and spins, with the learned potential OrbMol-v2, 3 runs (3 to 6 atoms): 10 to 15 s each on 4 vCPUs (AMD EPYC).", "ωB97X-D3(BJ) relaxations and vibrations, and single points in four functionals, in PySCF, 2 runs (3 atoms): 57 to 74 s each on 4 vCPUs (AMD EPYC).", "ωB97X-D3(BJ) relaxations and vibrations, and single points in four functionals, in PySCF (6 atoms): 307 s on 8 vCPUs (AMD EPYC).", "search for a reaction's path, with the learned potential OrbMol-v2 (6 atoms): 84 s on 16 vCPUs (AMD EPYC).", "ωB97X-D3(BJ) single points along a path, in PySCF (6 atoms): 198 s on 8 vCPUs (AMD EPYC).", "ωB97X-D3(BJ) relaxation of a complex, its vibrations, and single points in four functionals, in PySCF (6 atoms): 382 s on 8 vCPUs (AMD EPYC).", "CCSD(T) in a triple-zeta basis, and MP2 in that and a quadruple-zeta one, in PySCF, 2 runs (3 atoms): 32 to 56 s each on 4 vCPUs (AMD EPYC).", "CCSD(T) in a triple-zeta basis, and MP2 in that and a quadruple-zeta one, in PySCF (6 atoms): 983 s on 8 vCPUs (Intel Xeon)."]}